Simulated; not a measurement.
{"material": "Fm-3m Ir(110) on R-3m NaLuS₂(10-14)", "family": "metals on semiconductors and insulators", "design": {"substrate": "NaLuS2", "film": "Ir", "fit": 1}, "method": "One abrupt interface between two stoichiometric slabs in vacuum, at 0 K, with the film strained to the substrate. Indices are on the axes of each space group's standard setting. Each crystal was relaxed beforehand in r²SCAN+rVV10 in VASP. The learned potential PET-MAD ranked its faces and endings, and with D3 chose the arrangement, and but for magnetic metals and some other magnets set the film's thinning and inner displacements and each slab's far face, which DFT holds as they are. r²SCAN+rVV10 in our DFT code (PAW, 480 eV, dipole correction) relaxed up to 6 Å on each side of the interface, and the same atoms of each slab alone, for up to three pairs of endings. The values are those of the pair with the highest work of separation less the cost of its two cuts, which is the potential's less what the bare slabs gain in DFT. Band edges are those of the unstrained bulk crystals in HSE06, plus any spin–orbit shift from r²SCAN in VASP, lined up by the atoms' potentials in each slab's middle, and followed to the interface along any field there.", "check_against_measurements": {"summary": "The barriers were compared with published measurements on 249 pairs, whatever face was measured and with a pair's two barriers related by its measured gap, and were 0.45 eV off for electrons and 0.53 for holes (root mean square), with the largest misses on wide gaps. Their differences between two substrates under one metal beat predicting none, though for electrons only narrowly without the gaps of over 5 eV, but those between two metals on one substrate didn't: they were 0.44 eV off against 0.38, though 70% of those measured at 0.2 eV or more had the right sign. The works were compared with those of 62 pairs, mostly from liquid drops on ceramics or glass and then raised by 28% (the median by which the solid metals' calculated surface energies exceed their liquids' measured surface tensions), and were 0.76 J/m² too high on average, most of all on nitrides, SiC and diamond, and their differences were worse than predicting none (1.04 against 0.54 J/m²). The dipole is unchecked. Where two metals' barriers were calculated to differ by 0.65 eV or more, the measured difference was typically a third of that, so a ranking of metals is the calculation's, and may not hold in real contacts. The 25 electron barriers that were calculated at 0.6 eV or less, with 1.5 eV or more for holes, were 0.5 eV too low on average. About a fifth of the library was added after this comparison: most of its magnets, ordered alloys and semimetals, every crystal of over 24 atoms, and those with Pr, Nd or a noble gas. Eleven electron barriers with those metals, seven of them Cr's, were then 0.77 eV off, or 0.43 without Cr on BN, which was 2.2 eV too low. Three more were stopped unfinished.", "properties": {"electron barrier": {"bar": "missed, with an error in a change of substrate of 0.63 eV, against a bar of 0.40 and 1.31 for predicting no change", "least_change_taken_as_resolved": "0.65 eV"}, "hole barrier": {"bar": "missed, with an error in a change of substrate of 0.80 eV, against a bar of 0.40 and 1.71 for predicting no change", "least_change_taken_as_resolved": "0.8 eV"}}, "failed": {"a barrier's change between two metals on one substrate": "an error of 0.44 eV, against a bar of 0.40 and 0.38 for predicting no change", "work of separation": "an error in a change of 1.04 J/m², against a bar of 0.45 and 0.54 for predicting no change"}}, "known_limit": "Against measurements of liquid metals on crystals with a gap, this method's works of separation did worse than predicting no change. They are those of ideal, clean faces, and can be many times the measured ones, above all on diamond, SiC and nitrides. Where our DFT code holds a lanthanide's 4f shell in the core, it uses pslibrary's PAW files with an added f projector. That projector was set by agreement with VASP, so a repeat in VASP isn't wholly independent.", "warnings": ["The 4f electrons of Lu are held in the core, as for a trivalent atom, by pslibrary's PAW files with an added f projector that was set by agreement with VASP.", "Nothing tests how far the two crystals would react in time, or whether this interface could be grown. Other faces, endings or oxygen contents can give very different values."], "substrate": {"formula": "NaLuS2", "space_group": "R-3m", "lattice_lengths_A": [3.865, 3.865, 19.616], "face": "(10-14)", "cells_in_the_ending": 1, "outer_planes_before_relaxing": "NaLuS₂, NaLuS₂ at 2.9 Å", "on_the_relaxed_bare_face": "each element's outermost atom lies at a depth of 0.0 Å for S, 0.1 Å for Na and 0.3 Å for Lu", "hse06_gap_eV": 3.25, "r2scan_rvv10_gap_without_spin_orbit_coupling_eV": 2.73, "spin_orbit_coupling_included": true, "bare_ionisation_energy_eV": 5.74, "bare_electron_affinity_eV": 2.5}, "film": {"formula": "Ir", "space_group": "Fm-3m", "lattice_lengths_A": [3.833, 3.833, 3.833], "face": "(110)", "cells_in_the_ending": 1, "outer_planes_before_relaxing": "Ir, Ir at 1.4 Å, Ir at 2.7 Å", "note": "The lattice lengths are the unstrained crystal's, and the bare levels the strained film's.", "bare_work_function_eV": 5.17}, "fit": "3 cells of Ir(110) on 1 of NaLuS₂(10-14), with [001] along [1-210], in 30.6 Å² and 55 atoms; the film is strained by +0.8% and −2.6% in the plane and +0.5% along its normal", "values": {"electron_barrier_eV": 1.26, "hole_barrier_eV": 1.99, "work_of_separation_J_per_m2": 2.49, "shortest_distance_across_A": 2.34, "interface_dipole_eV": 1.42}, "standard_errors": {}, "definitions": {"electron_barrier_eV": "The substrate's conduction edge less the Fermi level.", "hole_barrier_eV": "The Fermi level less the substrate's valence edge.", "work_of_separation_J_per_m2": "The energy to part the interface into two relaxed slabs, with the film still strained.", "shortest_distance_across_A": "The shortest distance between an atom of the substrate and one of the film.", "interface_dipole_eV": "How far joining raises the film's levels against the substrate's, from where a common vacuum level puts them."}, "search": ["the learned potential PET-MAD, with D3's dispersion, relaxed 32 placings, and has a work of separation of 2.36 J/m² for this one", "NaLuS₂ ends, before relaxing and in one cell of its face, in NaLuS₂, NaLuS₂ at 2.9 Å"], "other_endings": [], "bonding": "shortest distance across 2.34 Å (Ir–S, the film's atom first); contacts within 1.17 times their covalent radii and 0.7 Å of both atoms' shortest: Ir–S 9.8 per nm² at 2.34–2.40 Å, Ir–Lu 9.8 per nm² at 2.89–3.28 Å, Ir–Na 9.8 per nm² at 3.05–3.55 Å", "structure": {"cell_A": [[3.865, 0.0, 0.0], [0.0, 7.917, 0.0], [0.0, 0.0, 43.2]], "symbols": "S Na Lu S S Na Lu S S Na Lu S S Na Lu S S Na Lu S S Na Lu S S Na Lu S Ir Ir Ir Ir Ir Ir Ir Ir Ir Ir Ir Ir Ir Ir Ir Ir Ir Ir Ir Ir Ir Ir Ir Ir Ir Ir Ir", "substrate_atoms": 28, "positions_from_the_learned_potential_A": [[1.94, 6.63, 6.79], [0.0, 4.53, 6.91], [0.0, 0.44, 7.12], [1.93, 2.33, 7.02], [0.0, 0.58, 9.69], [1.93, 6.38, 9.67], [1.93, 2.47, 9.69], [0.0, 4.3, 9.79], [1.93, 2.48, 12.39], [3.86, 0.37, 12.48], [3.86, 4.33, 12.48], [1.93, 6.18, 12.56], [3.86, 4.36, 15.15], [1.93, 2.26, 15.24], [1.93, 6.21, 15.24], [3.86, 0.15, 15.33], [1.93, 6.25, 17.92], [3.86, 4.14, 18.0], [3.86, 0.18, 18.0], [1.93, 2.03, 18.09], [0.0, 0.2, 20.67], [1.93, 6.0, 20.76], [1.94, 2.08, 20.74], [0.0, 3.93, 20.94], [1.94, 1.97, 23.32], [0.0, 7.9, 23.49], [0.01, 3.8, 23.71], [1.94, 5.83, 23.74], [1.94, 1.92, 36.41], [0.01, 3.24, 35.2], [1.94, 1.92, 33.8], [0.01, 3.24, 32.42], [1.94, 1.92, 31.1], [0.01, 3.23, 29.73], [1.94, 1.92, 28.32], [0.01, 3.23, 26.94], [1.94, 1.91, 25.67], [1.94, 4.56, 36.41], [0.01, 5.88, 35.2], [1.94, 4.56, 33.8], [0.01, 5.88, 32.42], [1.94, 4.56, 31.1], [0.01, 5.88, 29.74], [1.94, 4.55, 28.35], [0.01, 5.9, 27.04], [1.94, 4.56, 25.74], [1.94, 7.2, 36.41], [0.01, 0.6, 35.2], [1.94, 7.2, 33.8], [0.01, 0.6, 32.42], [1.94, 7.2, 31.1], [0.01, 0.61, 29.73], [1.94, 7.21, 28.36], [0.01, 0.59, 26.93], [1.94, 7.18, 25.74]], "relaxed_positions_A": [[1.94, 6.63, 6.79], [0.0, 4.53, 6.91], [0.0, 0.44, 7.12], [1.93, 2.33, 7.02], [0.0, 0.58, 9.69], [1.93, 6.38, 9.67], [1.93, 2.47, 9.69], [0.0, 4.3, 9.79], [1.93, 2.48, 12.39], [3.86, 0.37, 12.48], [3.86, 4.33, 12.48], [1.93, 6.18, 12.56], [3.86, 4.36, 15.15], [1.93, 2.26, 15.24], [1.93, 6.21, 15.24], [3.86, 0.15, 15.33], [1.93, 6.25, 17.92], [3.86, 4.14, 18.0], [3.86, 0.18, 18.0], [1.93, 2.03, 18.09], [0.0, 0.21, 20.66], [1.93, 6.0, 20.77], [1.93, 2.09, 20.74], [0.0, 3.92, 20.97], [1.94, 1.97, 23.33], [0.0, 7.9, 23.49], [0.0, 3.77, 23.75], [1.94, 5.82, 23.76], [1.94, 1.93, 36.42], [0.01, 3.25, 35.22], [1.94, 1.93, 33.82], [0.0, 3.25, 32.43], [1.94, 1.93, 31.11], [0.0, 3.24, 29.73], [1.94, 1.93, 28.33], [0.0, 3.25, 26.99], [1.94, 1.92, 25.68], [1.94, 4.56, 36.42], [0.01, 5.88, 35.22], [1.94, 4.56, 33.82], [0.0, 5.88, 32.43], [1.94, 4.56, 31.11], [0.0, 5.88, 29.74], [1.94, 4.56, 28.37], [0.0, 5.9, 27.06], [1.94, 4.58, 25.74], [1.94, 7.2, 36.42], [0.01, 0.61, 35.22], [1.94, 7.2, 33.82], [0.0, 0.61, 32.43], [1.94, 7.2, 31.11], [0.0, 0.61, 29.73], [1.94, 7.21, 28.37], [0.0, 0.6, 26.99], [1.94, 7.18, 25.73]], "largest_force_eV_per_A": 0.07}, "run_times": ["structure search with the learned potential PET-MAD and D3 (55 atoms): 88 s on 16 vCPUs (AMD EPYC).", "r²SCAN+rVV10 potentials and edges of a bulk crystal in our DFT code (4 atoms): 4 s on 16 vCPUs (AMD EPYC).", "HSE06 band edges of a bulk crystal in our DFT code (4 atoms): 17 s on 16 vCPUs (AMD EPYC).", "r²SCAN+rVV10 relaxation of a slab in our DFT code, 2 runs (28 to 55 atoms): 43 to 382 s each on 16 vCPUs (Intel Xeon).", "r²SCAN+rVV10 single point of a slab in our DFT code, 2 runs (28 to 55 atoms): 24 to 385 s each on 16 vCPUs (AMD EPYC, Intel Xeon).", "r²SCAN+rVV10 relaxation of a slab in our DFT code (27 atoms): 63 s on 16 vCPUs (Intel Xeon).", "r²SCAN+rVV10 single point of a slab in our DFT code (27 atoms): 49 s on 16 vCPUs (Intel Xeon)."]}